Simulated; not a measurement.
{"property": "how strain changes a point defect's energies", "host": "zinc-blende InP", "formula": "InP", "defect": "Mg on a site of In", "symbol": "Mg_In", "method": "Plane-wave PAW DFT, in a supercell of 256 sites with one k-point away from Γ, Gaussian smearing of 0.01 eV and no symmetry, at 0 K and without vibrations, dispersion or spin–orbit coupling. Each charge starts from its own lowest site, structure and spin, which a search of many sites, rebonded shapes and random moves had found in r²SCAN and HSE06, without strain and with an older build. HSE06 relaxed the atoms to 0.005 eV/Å without strain, and to 0.01 at each strain of the series. DD-r²SCAN and r²SCAN each moved the atoms again, without strain. Each method has its own lattice and elastic constants, and its cutoff's middle is 390 eV in HSE06, 450 eV in DD-r²SCAN and 450 eV in r²SCAN. DD-r²SCAN is a dielectric-dependent global hybrid on r²SCAN, whose 10.3% of exact exchange is the inverse of r²SCAN's optical permittivity. Each relaxed cell was searched for lower electronic states. A strained one starts from the unstrained structure and magnetic order, so another form may come lower under strain. Dipoles come from the stress less the perfect supercell's, averaged over the defect's own symmetry. Charged formation energies have Kumagai and Oba's correction, with r²SCAN's static permittivity and its slope in the strain. Their dipoles take the band edge's own slope, in place of the program's estimated offset.", "known_error": "Against measurements, and as a share of their mean size, HSE06 missed the volumes of 12 dopants in Si, Ge, GaAs and diamond by 20% on average, the pressure shifts of 16 levels in Si, Ge, GaAs and InP by 19%, and the traceless dipoles of 6 defects in Si and diamond by 26%, with every clear sign right. Most of those levels' shifts are largely the band's own. No other host was checked, and so no oxide or nitride.", "definitions": "Strain and stress are positive in tension. The conventional cell's a lies along x and its b in the plane of x and y, and tensors are listed as xx, yy, zz, yz, xz and xy. The elastic dipole is minus the formation energy's slope in the strain, with the atoms' chemical potentials fixed. The relaxation volume is that energy's slope in the pressure, where 1 Å³ is 6.24 meV/GPa. It's the crystal's change of volume at a fixed number of sites. An atom's listed neighbours are only its nearest, and may leave out bonds that are over about a tenth longer. A charged defect's values depend on where its electrons go, and have the Fermi level tied to the valence band's top unless they name the conduction band. Where a strain splits either edge, dipoles and slopes take its mean, while the series takes the highest valence state and the lowest conduction one. Under biaxial strain the crystal is a film on the named plane with a free face, and under uniaxial stress a bar along the named direction with free sides, both by linear elasticity.", "notes": [], "host_crystal": {"space_group": "F-43m", "a_b_c_Å": {"HSE06": [5.902, 5.902, 5.902], "DD-r²SCAN": [5.892, 5.892, 5.892], "r²SCAN": [5.907, 5.907, 5.907]}, "volume_per_atom_Å3": {"HSE06": 25.7, "DD-r²SCAN": 25.57, "r²SCAN": 25.76}, "bulk_modulus_GPa": {"HSE06": 69, "DD-r²SCAN": 71, "r²SCAN": 68}, "elastic_constants_in_HSE06_GPa": {"C11": 100, "C12": 54, "C44": 47}, "band_gap_eV": {"HSE06": 1.36, "DD-r²SCAN": 1.53, "r²SCAN": 1.03}, "gap_under_pressure_meV_per_GPa": {"HSE06": 88.5, "DD-r²SCAN": 87.7, "r²SCAN": 85.5}, "dipole_to_add_per_unit_charge_for_the_conduction_band_in_HSE06_eV": [6.1, 6.1, 6.1, 0.0, 0.0, 0.0]}, "states": [{"charge": -1, "net_spin_μB": 0, "structure_in_HSE06": {"point_group_within_0.04_Å": "-43m", "in_words": "One Mg has 4 P at 2.53 Å, and lies on a site of In, which in the perfect crystal has 4 neighbours at a mean 2.56 Å.", "nearest_atoms_Å": ["Mg 0.00 0.00 0.00", "P -1.46 -1.46 -1.46", "P 1.46 1.46 -1.46", "P 1.46 -1.46 1.46", "P -1.46 1.46 1.46"]}, "Bader_charges_and_volumes_in_HSE06": "Mg +1.60 e and 6.9 Å³; the perfect host's In +0.99 e and 21.4 Å³; the perfect host's P -0.99 e and 30.0 Å³", "elastic_dipole_eV": {"HSE06": [-1.2, -1.2, -1.2, 0.0, 0.0, 0.0], "DD-r²SCAN": [-1.3, -1.3, -1.3, 0.0, 0.0, 0.0], "r²SCAN": [-1.4, -1.4, -1.4, 0.0, 0.0, 0.0]}, "relaxation_volume_Å3": {"HSE06": -2.9, "DD-r²SCAN": -2.8, "r²SCAN": -3.2}, "relaxation_volume_with_the_Fermi_level_at_the_conduction_band_Å3": {"HSE06": -17.1, "DD-r²SCAN": -16.9, "r²SCAN": -16.9}, "slopes_of_the_formation_energy": {"meV_per_%_of_biaxial_strain": {"(0 0 1)": {"HSE06": 12, "DD-r²SCAN": 11, "r²SCAN": 12}}, "meV_per_%_of_strain_under_uniaxial_stress": {"[1 1 0]": {"HSE06": 6, "DD-r²SCAN": 6, "r²SCAN": 6}}}}], "agreement_of_the_methods": "Each of the defect's volumes and slopes has 3 methods. Of the 3 that aren't close to zero, they agree on every sign, and their range is a median 8% of the largest size.", "series_in_HSE06": {"hydrostatic_pressure": {"volume_change_%": [-1.5, 0.0, 1.5], "pressure_GPa": [1.08, 0.0, -1.0], "band_gap_eV": [1.456, 1.364, 1.272], "charge_-1": {"change_in_formation_energy_meV": [-20, 0, 17], "mean_distance_from_Mg_to_its_4_nearest_P_Å": [2.511, 2.528, 2.543]}}, "biaxial_strain_on_(0 0 1)": {"strain_%": [-2.0, -1.0, 0.0, 1.0, 2.0], "stress_GPa": [-2.05, -0.99, 0.0, 0.94, 1.82], "volume_change_per_unit_strain": 0.93, "band_gap_eV": [1.398, 1.384, 1.364, 1.24, 1.119], "rise_of_the_valence_top_beyond_its_mean_slope_meV": [75, 36, 0, 66, 127], "what_spin–orbit_coupling_would_add_to_that_rise_meV": [-3, -2, 0, -21, -28], "charge_-1": {"change_in_formation_energy_meV": [-106, -49, 0, -56, -111], "mean_distance_from_Mg_to_its_4_nearest_P_Å": [2.509, 2.518, 2.528, 2.538, 2.549]}}, "uniaxial_stress_along_[1 1 0]": {"strain_%": [-1.0, 0.0, 1.0], "stress_GPa": [-0.97, 0.0, 0.94], "volume_change_per_unit_strain": 0.46, "band_gap_eV": [1.339, 1.364, 1.302], "rise_of_the_valence_top_beyond_its_mean_slope_meV": [51, 0, 32], "what_spin–orbit_coupling_would_add_to_that_rise_meV": [-18, 0, -8], "charge_-1": {"change_in_formation_energy_meV": [-58, 0, -27], "mean_distance_from_Mg_to_its_4_nearest_P_Å": [2.523, 2.528, 2.533]}}}, "run_times": ["HSE06 relaxation and search for lower states of the perfect supercell, in the DFT code (256 atoms): 72 s on one H200.", "HSE06 relaxation and search for lower states, in the DFT code (256 atoms): 70 s on one H200.", "HSE06 relaxations and searches for lower states under strain of the perfect supercell, in the DFT code, 3 runs (256 atoms): 112 to 225 s each on one H200.", "HSE06 relaxations and searches for lower states under strain, in the DFT code (256 atoms): 25,407 s on 32 vCPUs (Intel Xeon).", "DD-r²SCAN relaxation and search for lower states of the perfect supercell, in the DFT code (256 atoms): 83 s on one H200.", "DD-r²SCAN relaxation and search for lower states, in the DFT code (256 atoms): 94 s on one H100.", "r²SCAN relaxation and search for lower states of the perfect supercell, in the DFT code (256 atoms): 167 s on 32 vCPUs (AMD EPYC).", "r²SCAN relaxation and search for lower states, in the DFT code (256 atoms): 360 s on 32 vCPUs (AMD EPYC 9755)."]}